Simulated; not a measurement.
{"material": "P6₃/mmc WB₂(0001) on I-42d CuPN₂(100)", "family": "metals on semiconductors and insulators", "design": {"substrate": "CuPN2", "film": "WB2", "fit": 1}, "method": "One abrupt interface between two stoichiometric slabs in vacuum, at 0 K, with the film strained to the substrate. Indices are on the axes of each space group's standard setting. Each crystal was relaxed beforehand in r²SCAN+rVV10 in VASP. The learned potential PET-MAD ranked its faces and endings, and with D3 chose the arrangement, and but for magnetic metals and some other magnets set the film's thinning and inner displacements and each slab's far face, which DFT holds as they are. r²SCAN+rVV10 in our DFT code (PAW, 480 eV, dipole correction) relaxed up to 6 Å on each side of the interface, and the same atoms of each slab alone, for up to three pairs of endings. The values are those of the pair with the highest work of separation less the cost of its two cuts, which is the potential's less what the bare slabs gain in DFT. Band edges are those of the unstrained bulk crystals in HSE06, plus any spin–orbit shift from r²SCAN in VASP, lined up by the atoms' potentials in each slab's middle, and followed to the interface along any field there.", "check_against_measurements": {"summary": "The barriers were compared with published measurements on 249 pairs, whatever face was measured and with a pair's two barriers related by its measured gap, and were 0.45 eV off for electrons and 0.53 for holes (root mean square), with the largest misses on wide gaps. Their differences between two substrates under one metal beat predicting none, though for electrons only narrowly without the gaps of over 5 eV, but those between two metals on one substrate didn't: they were 0.44 eV off against 0.38, though 70% of those measured at 0.2 eV or more had the right sign. The works were compared with those of 62 pairs, mostly from liquid drops on ceramics or glass and then raised by 28% (the median by which the solid metals' calculated surface energies exceed their liquids' measured surface tensions), and were 0.76 J/m² too high on average, most of all on nitrides, SiC and diamond, and their differences were worse than predicting none (1.04 against 0.54 J/m²). The dipole is unchecked. Where two metals' barriers were calculated to differ by 0.65 eV or more, the measured difference was typically a third of that, so a ranking of metals is the calculation's, and may not hold in real contacts. The 25 electron barriers that were calculated at 0.6 eV or less, with 1.5 eV or more for holes, were 0.5 eV too low on average. About a fifth of the library was added after this comparison: most of its magnets, ordered alloys and semimetals, every crystal of over 24 atoms, and those with Pr, Nd or a noble gas. Eleven electron barriers with those metals, seven of them Cr's, were then 0.77 eV off, or 0.43 without Cr on BN, which was 2.2 eV too low. Three more were stopped unfinished.", "properties": {"electron barrier": {"bar": "missed, with an error in a change of substrate of 0.63 eV, against a bar of 0.40 and 1.31 for predicting no change", "least_change_taken_as_resolved": "0.65 eV"}, "hole barrier": {"bar": "missed, with an error in a change of substrate of 0.80 eV, against a bar of 0.40 and 1.71 for predicting no change", "least_change_taken_as_resolved": "0.8 eV"}}, "failed": {"a barrier's change between two metals on one substrate": "an error of 0.44 eV, against a bar of 0.40 and 0.38 for predicting no change", "work of separation": "an error in a change of 1.04 J/m², against a bar of 0.45 and 0.54 for predicting no change"}}, "warnings": ["Nothing tests how far the two crystals would react in time, or whether this interface could be grown. Other faces, endings or oxygen contents can give very different values."], "caution": "Some of these results are doubtful; see the notes after them.", "substrate": {"formula": "CuPN2", "space_group": "I-42d", "lattice_lengths_A": [4.45, 4.45, 7.667], "face": "(100)", "cells_in_the_ending": 1, "outer_planes_before_relaxing": "CuP, N at 0.7 Å, N₂ at 1.1 Å, N at 1.5 Å (the cut goes through a plane of Cu₂P₂, and leaves it partly filled, with CuP)", "on_the_relaxed_bare_face": "each element's outermost atom lies at a depth of 0.0 Å for N, 0.0 Å for P and 0.5 Å for Cu", "hse06_gap_eV": 3.29, "r2scan_rvv10_gap_without_spin_orbit_coupling_eV": 2.12, "spin_orbit_coupling_included": true, "bare_ionisation_energy_eV": 5.92, "bare_electron_affinity_eV": 2.63}, "film": {"formula": "WB2", "space_group": "P6_3/mmc", "lattice_lengths_A": [3.006, 3.006, 13.93], "face": "(0001)", "cells_in_the_ending": 1, "outer_planes_before_relaxing": "W, B at 1.6 Å, B at 2.2 Å", "on_the_relaxed_bare_face": "each element's outermost atom lies at a depth of 0.0 Å for W and 1.5 Å for B", "note": "The lattice lengths are the unstrained crystal's, and the bare levels the strained film's.", "bare_work_function_eV": 4.93}, "fit": "9 cells of WB₂(0001) on 2 of CuPN₂(100), with [11-20] along [011], in 68.2 Å² and 236 atoms; the film is strained by −1.3% and −1.8% in the plane and +1.0% along its normal", "values": {"electron_barrier_eV": 2.19, "hole_barrier_eV": 1.1, "work_of_separation_J_per_m2": 3.25, "shortest_distance_across_A": 2.06, "interface_dipole_eV": 0.11}, "standard_errors": {"electron_barrier_eV": 0.2, "hole_barrier_eV": 0.2, "interface_dipole_eV": 0.2}, "definitions": {"electron_barrier_eV": "The substrate's conduction edge less the Fermi level.", "hole_barrier_eV": "The Fermi level less the substrate's valence edge.", "work_of_separation_J_per_m2": "The energy to part the interface into two relaxed slabs, with the film still strained.", "shortest_distance_across_A": "The shortest distance between an atom of the substrate and one of the film.", "interface_dipole_eV": "How far joining raises the film's levels against the substrate's, from where a common vacuum level puts them.", "standard_errors": "Rough allowances for tied endings, a field in a slab, charge in r²SCAN's bands or a semimetal's gap on the k-mesh. They aren't statistical, and leave out the method's own error."}, "search": ["the learned potential PET-MAD, with D3's dispersion, relaxed 32 placings of 2 pairs of endings, and has a work of separation of 3.69 J/m² for this one", "CuPN₂ ends, before relaxing and in one cell of its face, in CuP, N at 0.7 Å, N₂ at 1.1 Å, N at 1.5 Å (the cut goes through a plane of Cu₂P₂, and leaves it partly filled, with CuP)", "WB₂ ends, before relaxing and in one cell of its face, in W, B at 1.6 Å, B at 2.2 Å"], "other_endings": [], "bonding": "shortest distance across 2.06 Å (W–N, the film's atom first); contacts within 1.17 times their covalent radii and 0.7 Å of both atoms' shortest: W–N 5.9 per nm² at 2.06–2.28 Å, W–P 7.3 per nm² at 2.32–2.74 Å, W–Cu 17.6 per nm² at 2.43–2.98 Å", "structure": {"cell_A": [[4.45, 7.667, 0.0], [-4.45, 7.667, 0.0], [0.0, 0.0, 46.08]], "symbols": "Cu P N N N N Cu Cu P P N N N N Cu Cu P P N N N N Cu Cu P P N N N N Cu Cu P P N N N N Cu Cu P P N N N N Cu Cu P P N N N N Cu Cu P P N N N N Cu P Cu P N N N N Cu Cu P P N N N N Cu Cu P P N N N N Cu Cu P P N N N N Cu Cu P P N N N N Cu Cu P P N N N N Cu Cu P P N N N N Cu Cu P P N N N N Cu P B B W B B W B B W B B W B B W B B W B B W B B W B B W B B W B B W B B W B B W B B W B B W B B W B B W B B W B B W B B W B B W B B W B B W B B W B B W B B W B B W B B W B B W B B W B B W B B W B B W B B W B B W B B W", "substrate_atoms": 128, "positions_from_the_learned_potential_A": [[-0.63, 8.52, 7.71], [0.56, 11.43, 7.08], [-0.6, 10.48, 7.7], [0.88, 5.03, 8.12], [-2.89, 8.45, 8.1], [3.41, 6.77, 8.61], [-1.95, 11.6, 8.43], [0.78, 9.93, 9.06], [-2.24, 7.64, 9.32], [0.06, 13.46, 9.3], [1.16, 6.66, 10.18], [-1.46, 8.62, 10.45], [-0.73, 12.42, 10.34], [1.14, 2.89, 10.82], [0.01, 7.71, 11.49], [2.28, 5.67, 11.51], [-0.0, 11.5, 11.48], [-2.19, 9.59, 11.5], [-1.1, 10.56, 12.28], [0.74, 4.79, 12.62], [-2.96, 8.63, 12.62], [3.34, 6.71, 12.99], [2.22, 3.83, 13.73], [0.0, 9.58, 13.73], [-2.22, 7.67, 13.73], [0.0, 13.42, 13.73], [1.11, 6.71, 14.47], [-1.49, 8.63, 14.84], [-0.74, 12.46, 14.84], [1.11, 2.88, 15.22], [0.0, 7.67, 15.95], [2.22, 5.75, 15.95], [0.0, 11.5, 15.95], [-2.22, 9.58, 15.95], [-1.11, 10.54, 16.69], [0.74, 4.79, 17.07], [-2.96, 8.63, 17.07], [3.34, 6.71, 17.44], [2.22, 3.83, 18.18], [0.0, 9.58, 18.18], [-2.22, 7.67, 18.18], [0.0, 13.42, 18.18], [1.11, 6.71, 18.92], [-1.49, 8.63, 19.29], [-0.74, 12.46, 19.29], [1.1, 2.91, 19.6], [0.07, 7.77, 20.33], [2.18, 5.64, 20.42], [-0.02, 11.47, 20.44], [-2.23, 9.65, 20.38], [-1.12, 10.53, 21.13], [0.7, 4.75, 21.51], [-3.03, 8.69, 21.39], [3.33, 6.59, 21.79], [-1.66, 11.56, 24.37], [0.12, 9.76, 23.09], [-2.2, 7.71, 22.36], [0.04, 13.45, 22.68], [1.03, 6.69, 23.21], [-1.4, 8.57, 23.5], [-0.4, 12.82, 24.12], [1.53, 2.67, 25.0], [2.23, 6.28, 24.7], [-2.3, 8.76, 24.83], [3.82, 8.52, 7.71], [0.56, 3.77, 7.08], [-0.6, 2.81, 7.7], [0.88, 12.7, 8.12], [1.56, 8.45, 8.1], [-1.04, 6.77, 8.61], [-1.95, 3.93, 8.43], [0.78, 2.26, 9.06], [2.21, 7.64, 9.32], [0.06, 5.79, 9.3], [-3.29, 6.66, 10.18], [2.99, 8.62, 10.45], [-0.73, 4.75, 10.34], [1.14, 10.56, 10.82], [0.01, 0.05, 11.49], [-2.17, 5.67, 11.51], [-0.0, 3.83, 11.48], [2.26, 9.59, 11.5], [-1.1, 2.89, 12.28], [0.74, 12.46, 12.62], [1.49, 8.63, 12.62], [-1.11, 6.71, 12.99], [-2.22, 3.83, 13.73], [0.0, 1.92, 13.73], [2.22, 7.67, 13.73], [0.0, 5.75, 13.73], [-3.34, 6.71, 14.47], [2.96, 8.63, 14.84], [-0.74, 4.79, 14.84], [1.11, 10.54, 15.22], [0.0, 0.0, 15.95], [-2.22, 5.75, 15.95], [0.0, 3.83, 15.95], [2.22, 9.58, 15.95], [-1.11, 2.88, 16.69], [0.74, 12.46, 17.07], [1.49, 8.63, 17.07], [-1.11, 6.71, 17.44], [-2.22, 3.83, 18.18], [0.0, 1.92, 18.18], [2.22, 7.67, 18.18], [0.0, 5.75, 18.18], [-3.34, 6.71, 18.92], [2.96, 8.63, 19.29], [-0.74, 4.79, 19.29], [1.11, 10.54, 19.65], [4.42, 7.68, 20.42], [-2.29, 5.66, 20.38], [-0.02, 3.81, 20.42], [2.24, 9.61, 20.41], [-1.13, 2.88, 21.14], [0.74, 12.36, 21.6], [1.51, 8.66, 21.54], [-1.09, 6.77, 21.58], [2.21, 11.28, 22.83], [0.1, 3.8, 24.41], [2.22, 7.57, 22.55], [-0.11, 5.78, 22.5], [-3.26, 6.8, 23.12], [3.03, 8.11, 23.87], [-1.02, 5.02, 23.59], [1.43, 10.26, 24.48], [-2.38, 5.97, 24.64], [2.93, 9.55, 24.6], [-1.55, 11.82, 38.99], [-0.07, 10.97, 39.0], [-0.07, 12.67, 37.4], [-0.07, 10.96, 35.8], [-0.07, 12.67, 35.16], [-0.07, 10.96, 33.59], [-1.55, 11.82, 31.97], [-0.07, 12.67, 31.97], [-0.07, 10.98, 30.34], [-0.08, 12.68, 28.73], [-0.04, 11.02, 28.09], [-0.13, 12.82, 26.35], [-0.07, 9.26, 38.99], [1.42, 8.41, 39.0], [1.42, 10.11, 37.4], [1.42, 8.41, 35.8], [1.42, 10.11, 35.16], [1.42, 8.41, 33.59], [-0.07, 9.26, 31.97], [1.42, 10.11, 31.97], [1.41, 8.42, 30.36], [1.41, 10.13, 28.78], [1.41, 8.44, 28.12], [1.32, 10.11, 26.5], [1.42, 6.71, 38.99], [2.9, 5.86, 39.0], [2.9, 7.56, 37.4], [2.9, 5.85, 35.8], [2.9, 7.56, 35.16], [2.9, 5.85, 33.59], [1.42, 6.7, 31.97], [2.9, 7.55, 31.97], [2.91, 5.85, 30.35], [2.89, 7.57, 28.79], [2.91, 5.86, 28.09], [2.93, 7.64, 26.65], [-0.07, 14.37, 38.99], [-3.03, 5.86, 39.0], [-3.03, 7.56, 37.4], [-3.03, 5.85, 35.8], [-3.03, 7.56, 35.16], [-3.03, 5.85, 33.59], [-0.07, 14.37, 31.97], [-3.03, 7.55, 31.97], [-3.04, 5.84, 30.35], [-3.02, 7.55, 28.81], [-3.04, 5.8, 28.1], [-3.07, 7.5, 26.65], [1.42, 11.82, 38.99], [-1.55, 3.3, 39.0], [-1.55, 5.0, 37.4], [-1.55, 3.3, 35.8], [-1.55, 5.0, 35.16], [-1.55, 3.3, 33.59], [1.42, 11.82, 31.97], [-1.55, 5.0, 31.97], [-1.55, 3.29, 30.35], [-1.56, 4.98, 28.78], [-1.57, 3.26, 28.1], [-1.41, 4.97, 26.63], [2.9, 9.26, 38.99], [-0.07, 0.74, 39.0], [-0.07, 2.44, 37.4], [-0.07, 0.74, 35.8], [-0.07, 2.45, 35.16], [-0.07, 0.74, 33.59], [2.9, 9.26, 31.97], [-0.07, 2.44, 31.97], [-0.07, 0.74, 30.38], [-0.07, 2.44, 28.79], [-0.05, 0.74, 28.17], [-0.06, 2.37, 26.58], [-3.03, 9.26, 38.99], [-1.55, 8.41, 39.0], [-1.55, 10.11, 37.4], [-1.55, 8.41, 35.8], [-1.55, 10.11, 35.16], [-1.55, 8.41, 33.59], [-3.03, 9.26, 31.97], [-1.55, 10.11, 31.97], [-1.55, 8.41, 30.37], [-1.55, 10.11, 28.81], [-1.55, 8.4, 28.13], [-1.53, 10.12, 26.66], [-1.55, 6.71, 38.99], [-0.07, 5.86, 39.0], [-0.07, 7.56, 37.4], [-0.07, 5.85, 35.8], [-0.07, 7.56, 35.16], [-0.07, 5.85, 33.59], [-1.55, 6.7, 31.97], [-0.07, 7.55, 31.97], [-0.07, 5.85, 30.38], [-0.07, 7.57, 28.79], [-0.06, 5.87, 28.16], [-0.04, 7.55, 26.63], [-0.07, 4.15, 38.99], [1.42, 3.3, 39.0], [1.42, 5.0, 37.4], [1.42, 3.3, 35.8], [1.42, 5.0, 35.16], [1.42, 3.3, 33.59], [-0.07, 4.15, 31.97], [1.42, 5.0, 31.97], [1.41, 3.29, 30.37], [1.43, 5.0, 28.8], [1.41, 3.28, 28.15], [1.34, 4.98, 26.66]], "relaxed_positions_A": [[-0.63, 8.52, 7.71], [0.56, 11.43, 7.08], [-0.6, 10.48, 7.7], [0.88, 5.03, 8.12], [-2.89, 8.45, 8.1], [3.41, 6.77, 8.61], [-1.95, 11.6, 8.43], [0.78, 9.93, 9.06], [-2.24, 7.64, 9.32], [0.06, 13.46, 9.3], [1.16, 6.66, 10.18], [-1.46, 8.62, 10.45], [-0.73, 12.42, 10.34], [1.14, 2.89, 10.82], [0.01, 7.71, 11.49], [2.28, 5.67, 11.51], [-0.0, 11.5, 11.48], [-2.19, 9.59, 11.5], [-1.1, 10.56, 12.28], [0.74, 4.79, 12.62], [-2.96, 8.63, 12.62], [3.34, 6.71, 12.99], [2.22, 3.83, 13.73], [0.0, 9.58, 13.73], [-2.22, 7.67, 13.73], [0.0, 13.42, 13.73], [1.11, 6.71, 14.47], [-1.49, 8.63, 14.84], [-0.74, 12.46, 14.84], [1.11, 2.88, 15.22], [0.0, 7.67, 15.95], [2.22, 5.75, 15.95], [0.0, 11.5, 15.95], [-2.22, 9.58, 15.95], [-1.11, 10.54, 16.69], [0.74, 4.79, 17.07], [-2.96, 8.63, 17.07], [3.34, 6.71, 17.44], [2.22, 3.83, 18.18], [0.0, 9.58, 18.18], [-2.22, 7.67, 18.18], [0.0, 13.42, 18.18], [1.11, 6.71, 18.92], [-1.49, 8.63, 19.29], [-0.74, 12.46, 19.29], [1.1, 2.91, 19.62], [0.07, 7.77, 20.35], [2.17, 5.65, 20.42], [-0.02, 11.48, 20.44], [-2.23, 9.64, 20.39], [-1.11, 10.53, 21.16], [0.7, 4.76, 21.53], [-3.02, 8.68, 21.4], [3.31, 6.61, 21.81], [-1.63, 11.5, 24.36], [0.13, 9.79, 23.06], [-2.2, 7.71, 22.38], [0.04, 13.48, 22.68], [1.03, 6.71, 23.25], [-1.41, 8.58, 23.53], [-0.42, 12.86, 24.16], [1.56, 2.66, 25.02], [2.26, 6.21, 24.73], [-2.33, 8.73, 24.86], [3.82, 8.52, 7.71], [0.56, 3.77, 7.08], [-0.6, 2.81, 7.7], [0.88, 12.7, 8.12], [1.56, 8.45, 8.1], [-1.04, 6.77, 8.61], [-1.95, 3.93, 8.43], [0.78, 2.26, 9.06], [2.21, 7.64, 9.32], [0.06, 5.79, 9.3], [-3.29, 6.66, 10.18], [2.99, 8.62, 10.45], [-0.73, 4.75, 10.34], [1.14, 10.56, 10.82], [0.01, 0.05, 11.49], [-2.17, 5.67, 11.51], [-0.0, 3.83, 11.48], [2.26, 9.59, 11.5], [-1.1, 2.89, 12.28], [0.74, 12.46, 12.62], [1.49, 8.63, 12.62], [-1.11, 6.71, 12.99], [-2.22, 3.83, 13.73], [0.0, 1.92, 13.73], [2.22, 7.67, 13.73], [0.0, 5.75, 13.73], [-3.34, 6.71, 14.47], [2.96, 8.63, 14.84], [-0.74, 4.79, 14.84], [1.11, 10.54, 15.22], [0.0, 0.0, 15.95], [-2.22, 5.75, 15.95], [0.0, 3.83, 15.95], [2.22, 9.58, 15.95], [-1.11, 2.88, 16.69], [0.74, 12.46, 17.07], [1.49, 8.63, 17.07], [-1.11, 6.71, 17.44], [-2.22, 3.83, 18.18], [0.0, 1.92, 18.18], [2.22, 7.67, 18.18], [0.0, 5.75, 18.18], [-3.34, 6.71, 18.92], [2.96, 8.63, 19.29], [-0.74, 4.79, 19.29], [1.11, 10.55, 19.66], [4.43, 7.68, 20.42], [-2.3, 5.67, 20.38], [-0.02, 3.82, 20.43], [2.24, 9.61, 20.42], [-1.14, 2.89, 21.15], [0.73, 12.37, 21.62], [1.51, 8.67, 21.55], [-1.09, 6.76, 21.63], [2.19, 11.31, 22.85], [0.15, 3.78, 24.42], [2.2, 7.58, 22.57], [-0.1, 5.78, 22.54], [-3.27, 6.81, 23.14], [3.03, 8.14, 23.87], [-1.01, 5.0, 23.64], [1.45, 10.3, 24.48], [-2.45, 5.9, 24.68], [2.93, 9.52, 24.69], [-1.56, 11.79, 39.05], [-0.07, 10.94, 39.06], [-0.07, 12.64, 37.46], [-0.07, 10.94, 35.86], [-0.07, 12.64, 35.21], [-0.07, 10.94, 33.65], [-1.56, 11.79, 32.03], [-0.07, 12.64, 32.03], [-0.07, 10.96, 30.39], [-0.08, 12.65, 28.74], [-0.06, 10.96, 28.16], [-0.13, 12.78, 26.37], [-0.07, 9.23, 39.05], [1.41, 8.38, 39.06], [1.41, 10.08, 37.46], [1.41, 8.38, 35.86], [1.41, 10.09, 35.21], [1.41, 8.38, 33.65], [-0.07, 9.23, 32.03], [1.41, 10.08, 32.03], [1.41, 8.39, 30.41], [1.39, 10.11, 28.79], [1.4, 8.4, 28.17], [1.27, 10.12, 26.52], [1.41, 6.68, 39.05], [2.89, 5.83, 39.06], [2.89, 7.53, 37.46], [2.89, 5.82, 35.86], [2.89, 7.53, 35.21], [2.89, 5.82, 33.65], [1.41, 6.68, 32.03], [2.89, 7.53, 32.03], [2.91, 5.83, 30.39], [2.89, 7.54, 28.8], [2.9, 5.83, 28.13], [2.92, 7.62, 26.67], [-0.07, 14.35, 39.05], [-3.04, 5.83, 39.06], [-3.04, 7.53, 37.46], [-3.04, 5.82, 35.86], [-3.04, 7.53, 35.21], [-3.04, 5.82, 33.65], [-0.07, 14.34, 32.03], [-3.04, 7.53, 32.03], [-3.05, 5.81, 30.38], [-3.02, 7.51, 28.83], [-3.03, 5.78, 28.15], [-3.05, 7.48, 26.68], [1.41, 11.79, 39.05], [-1.56, 3.27, 39.06], [-1.56, 4.97, 37.46], [-1.56, 3.27, 35.86], [-1.56, 4.98, 35.21], [-1.56, 3.27, 33.65], [1.41, 11.79, 32.03], [-1.56, 4.97, 32.03], [-1.56, 3.25, 30.39], [-1.56, 4.94, 28.79], [-1.57, 3.25, 28.14], [-1.42, 4.94, 26.66], [2.89, 9.23, 39.05], [-0.07, 0.72, 39.06], [-0.07, 2.42, 37.46], [-0.07, 0.71, 35.86], [-0.07, 2.42, 35.21], [-0.07, 0.71, 33.65], [2.89, 9.23, 32.03], [-0.07, 2.42, 32.03], [-0.07, 0.71, 30.42], [-0.08, 2.4, 28.81], [-0.06, 0.7, 28.2], [-0.05, 2.33, 26.61], [-3.04, 9.23, 39.05], [-1.56, 8.38, 39.06], [-1.56, 10.08, 37.46], [-1.56, 8.38, 35.86], [-1.56, 10.09, 35.21], [-1.56, 8.38, 33.65], [-3.04, 9.23, 32.03], [-1.56, 10.08, 32.03], [-1.56, 8.38, 30.43], [-1.54, 10.09, 28.83], [-1.54, 8.37, 28.18], [-1.54, 10.09, 26.7], [-1.56, 6.68, 39.05], [-0.07, 5.83, 39.06], [-0.07, 7.53, 37.46], [-0.07, 5.82, 35.86], [-0.07, 7.53, 35.21], [-0.07, 5.82, 33.65], [-1.56, 6.68, 32.03], [-0.07, 7.53, 32.03], [-0.07, 5.82, 30.44], [-0.06, 7.53, 28.79], [-0.07, 5.83, 28.2], [-0.04, 7.5, 26.68], [-0.07, 4.12, 39.05], [1.41, 3.27, 39.06], [1.41, 4.97, 37.46], [1.41, 3.27, 35.86], [1.41, 4.98, 35.21], [1.41, 3.27, 33.65], [-0.07, 4.12, 32.03], [1.41, 4.97, 32.03], [1.41, 3.26, 30.4], [1.42, 4.97, 28.8], [1.41, 3.26, 28.19], [1.33, 4.96, 26.68]], "largest_force_eV_per_A": 0.05}, "notes_on_the_results": {"known_limit": "Against measurements of liquid metals on crystals with a gap, this method's works of separation did worse than predicting no change. They are those of ideal, clean faces, and can be many times the measured ones, above all on diamond, SiC and nitrides. Our DFT code often warns that a k-mesh, which is shifted off Γ, lacks the crystal's symmetry. For 107 bulk crystals with that warning, the HSE06 gaps were within 0.1 eV of VASP's. Its effect on the slabs is untested. ", "warnings": ["In the slab of CuPN₂, the elements' potentials have shifted from the bulk's by amounts that differ by 0.29 eV, and their mean places its edges.", "Alone, the slab of CuPN₂ has states deep in its gap, as a face that isn't fully reconstructed does. Its bare levels, the dipole and the work may therefore be far from a real surface's, and so may the line-up where the crystals hardly bond.", "The Fermi level has reached r²SCAN's own valence band, whose carriers hold it back, so the barriers are less sure. The edges are read just behind the relaxed atoms.", "The joined cell has rearranged, moving an atom of Cu in CuPN₂ by 2.6 Å, and another search could end elsewhere.", "Alone, the slab of CuPN₂ has rearranged, moving an atom of Cu by 2.6 Å, much as in the joined cell. Its bare levels are that slab's, and the work is measured against it."]}, "run_times": ["structure search with the learned potential PET-MAD and D3 (236 atoms): 673 s on 16 vCPUs (AMD EPYC).", "r²SCAN+rVV10 potentials and edges of a bulk crystal in our DFT code (8 atoms): 6 s on 16 vCPUs (AMD EPYC).", "HSE06 band edges of a bulk crystal in our DFT code (8 atoms): 8 s on 16 vCPUs (AMD EPYC).", "r²SCAN+rVV10 relaxation of a slab in our DFT code, 3 runs (108 to 236 atoms): 98 to 325 s each on 16 vCPUs (AMD EPYC, Intel Xeon).", "r²SCAN+rVV10 single point of a slab in our DFT code, 3 runs (108 to 236 atoms): 68 to 742 s each on 16 vCPUs (Intel Xeon)."]}